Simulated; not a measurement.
{"formula": "Mg9Ge5", "space_group": "R-3", "property": "elastic stiffness", "method": {"name": "r²SCAN, from the stresses under strains of about 1% with the atoms relaxed, at 0 K", "program": "dft", "known_error": "In our tests of r²SCAN on semiconductors and insulators without moments, the bulk modulus was typically 6% from the measured one (167 crystals), and the shear modulus 4%, mostly too high (57). The strained cells have tetrahedra with Blöchl's correction."}, "notes": ["The constants are the independent ones, in Voigt's notation, with x along a and y in the plane of a and b.", "The first three moduli are a polycrystal's, as Hill's means of Reuss's and Voigt's bounds, and they give the sound speeds and the Debye temperature. The hydrostatic bulk modulus is a single crystal's, in the limit of zero pressure. The minimum conductivity is Cahill's estimate of what vibrations alone would carry in the same solid fully disordered, at high temperature, and isn't the crystal's.", "An elastically stable crystal can still have unstable vibrations."], "caution": "The crystal's structure or ground state is in some doubt; see the notes after the results.", "values": {"bulk_modulus_GPa": 57.3, "shear_modulus_GPa": 42.5, "young_modulus_GPa": 102, "poisson_ratio": 0.2, "elastically_stable": true, "elastic_constants_GPa": {"C11": 134, "C12": 31.6, "C13": 17.8, "C33": 117, "C44": 31.4, "C14": 0.6, "C15": -0.8}, "density_g_per_cm3": 3.45, "hydrostatic_bulk_modulus_GPa": 57.0, "bulk_modulus_bounds_GPa": [57.0, 57.6], "shear_modulus_bounds_GPa": [41.1, 43.9], "universal_anisotropy_index": 0.35, "bulk_over_shear_modulus": 1.35, "young_moduli_along_x_y_z_GPa": [125, 125, 113], "linear_compressibilities_along_x_y_z_per_TPa": [5.29, 5.29, 6.97], "longitudinal_sound_speed_km_per_s": 5.75, "transverse_sound_speed_km_per_s": 3.51, "mean_sound_speed_km_per_s": 3.88, "debye_temperature_K": 425, "minimum_lattice_thermal_conductivity_W_per_m_K": 0.96}, "structure": {"cell": {"a": 12.447, "c": 12.516}, "sites": [["Mg", "18f", 0.0755, 0.224, 0.252], ["Mg", "18f", 0.0731, 0.2357, 0.5815], ["Mg", "18f", 0.0762, 0.2349, 0.9161], ["Ge", "6c", 0, 0, 0.1429], ["Ge", "6c", 0, 0, 0.3608], ["Ge", "18f", 0.0012, 0.3373, 0.7498]], "relaxed_in": "r²SCAN", "starting_structure": "a guess, made by putting other elements into another crystal's structure, and relaxing or resizing it with learned potentials"}, "ground_state": {"method": "r²SCAN", "program": "dft", "energy_above_hull_meV_per_atom": 68, "magnetic_order": "none"}, "notes_on_the_results": {"notes": ["The remaining notes are on the crystal's structure and ground state.", "In r²SCAN, a gap as narrow as this crystal's is often half the real one, or less."]}, "run_times": {"this_property": ["r²SCAN relaxation in a fixed cell for the elastic constants, 5 runs (28 atoms, 7×7×7 k-mesh): from 30 s (2 steps) to 2.1 min (3 steps) on 16 vCPUs, summing to 8.0 min.", "r²SCAN single point for the elastic constants (28 atoms, 7×7×7 k-mesh): 28 s on 16 vCPUs (AMD EPYC).", "Together these used 2.3 vCPU-hours."]}}